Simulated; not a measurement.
{"series": "On MgF₂(110), one Mg atom takes one CO after another", "what_changes": "their number", "about": "These values are gathered from the members' own records, and the series may have further members that aren't given here. A pair of members is compared in the methods that have both. The methods disagree on it if two put it in opposite orders, each by more than any stated margin, and it's otherwise too close to tell if one is within that margin. Signs are counted likewise. A percentage is null where the mean size is within the margin. Agreement between methods doesn't show that they're right.", "quantities": [{"quantity": "the energy to take up the last ligand, in eV", "methods_and_checks": ["A model of a step in thermal atomic layer etching. Materials and reagents are varied systematically, so this pair needn't be a known or workable etch. Each value is the energy of its equation's right side less the left, so a large positive one is a very unfavourable step. What isn't in square brackets is a gas. Each gas is the one written molecule, though some would condense or form dimers, as those of Al and Ga do strongly. Plane-wave PAW DFT, with no zero-point terms. Learned potentials proposed the structures, r²SCAN+rVV10 converged them, and any other method is a single point on those. RPBE has no dispersion term, so can put a state that dispersion binds, as it does a large adsorbed molecule, far too high. This sort of step hasn't been checked against measurements on surfaces. With two or more ligands on the atom, one search alone can miss a far lower form. "], "members": [{"member": "1", "note": "[surface] + CO → [Mg with 1 CO].", "r²SCAN+rVV10": -0.57, "HSE06-D3(BJ)": -0.53, "rev-vdW-DF2": -0.49, "RPBE": -0.2, "ωB97M-V": -0.51}, {"member": "2", "note": "[Mg with 1 CO] + CO → [Mg with 2 CO]. In r²SCAN+rVV10 the last CO's uptake costs energy. Only forms that hold it on this Mg atom were counted, so that state may be a forced one, whose energy includes the cost of opening the site, or a lower form was missed. The bonds that tie the atom to the surface fall from 5 to 4. By a learned potential, the surface with 2 CO on its Mg atom is metastable by about 2.1 eV.", "r²SCAN+rVV10": 1.62, "HSE06-D3(BJ)": 1.67, "rev-vdW-DF2": 1.56, "RPBE": 1.77, "ωB97M-V": 1.65}], "agreement": {"margin": 0.03, "all methods but RPBE": {"on_each_member's_sign": {"agree": 2, "disagree": 0}, "on_each_pair's_order": {"agree": 1, "disagree": 0}}, "all methods": {"on_each_member's_sign": {"agree": 2, "disagree": 0}, "on_each_pair's_order": {"agree": 1, "disagree": 0}}, "HSE06-D3(BJ) against r²SCAN+rVV10": {"on_each_member's_sign": {"agree": 2, "disagree": 0}, "on_each_pair's_order": {"agree": 1, "disagree": 0}, "mean_difference": 0.045, "mean_absolute_difference_as_percent_of_the_mean_size": 4.1, "mean_absolute_difference_in_changes_between_members_as_percent_of_their_mean_size": 0.5}, "rev-vdW-DF2 against r²SCAN+rVV10": {"on_each_member's_sign": {"agree": 2, "disagree": 0}, "on_each_pair's_order": {"agree": 1, "disagree": 0}, "mean_difference": 0.01, "mean_absolute_difference_as_percent_of_the_mean_size": 6.4, "mean_absolute_difference_in_changes_between_members_as_percent_of_their_mean_size": 6.4}, "ωB97M-V against r²SCAN+rVV10": {"on_each_member's_sign": {"agree": 2, "disagree": 0}, "on_each_pair's_order": {"agree": 1, "disagree": 0}, "mean_difference": 0.045, "mean_absolute_difference_as_percent_of_the_mean_size": 4.1, "mean_absolute_difference_in_changes_between_members_as_percent_of_their_mean_size": 1.4}, "RPBE against r²SCAN+rVV10": {"on_each_member's_sign": {"agree": 2, "disagree": 0}, "on_each_pair's_order": {"agree": 1, "disagree": 0}, "mean_difference": 0.26, "mean_absolute_difference_as_percent_of_the_mean_size": 23.7, "mean_absolute_difference_in_changes_between_members_as_percent_of_their_mean_size": 10.0}}}, {"quantity": "the energy for the atom to leave with its ligands, in eV", "methods_and_checks": ["A model of a step in thermal atomic layer etching. Materials and reagents are varied systematically, so this pair needn't be a known or workable etch. Each value is the energy of its equation's right side less the left, so a large positive one is a very unfavourable step. What isn't in square brackets is a gas. Each gas is the one written molecule, though some would condense or form dimers, as those of Al and Ga do strongly. Plane-wave PAW DFT, with no zero-point terms. Learned potentials proposed the structures, r²SCAN+rVV10 converged them, and any other method is a single point on those. RPBE has no dispersion term, so can put a state that dispersion binds, as it does a large adsorbed molecule, far too high. This sort of step hasn't been checked against measurements on surfaces. With two or more ligands on the atom, one search alone can miss a far lower form. "], "members": [{"member": "1", "note": "[Mg with 1 CO] → [vacancy] + MgF₂(CO). In r²SCAN+rVV10 the vacancy can heal by 1.0 eV.", "r²SCAN+rVV10": 6.29, "HSE06-D3(BJ)": 6.03, "rev-vdW-DF2": 5.49, "RPBE": 4.24, "ωB97M-V": 6.06}, {"member": "2", "note": "[Mg with 2 CO] → [vacancy] + MgF₂(CO)₂. In r²SCAN+rVV10 the last CO's uptake costs energy. Only forms that hold it on this Mg atom were counted, so that state may be a forced one, whose energy includes the cost of opening the site, or a lower form was missed. The bonds that tie the atom to the surface fall from 5 to 4. By a learned potential, the surface with 2 CO on its Mg atom is metastable by about 2.1 eV. In r²SCAN+rVV10 the vacancy can heal by 1.0 eV.", "r²SCAN+rVV10": 4.24, "HSE06-D3(BJ)": 3.97, "rev-vdW-DF2": 3.57, "RPBE": 2.21, "ωB97M-V": 4.04}], "agreement": {"margin": 0.03, "all methods but RPBE": {"on_each_member's_sign": {"agree": 2, "disagree": 0}, "on_each_pair's_order": {"agree": 1, "disagree": 0}}, "all methods": {"on_each_member's_sign": {"agree": 2, "disagree": 0}, "on_each_pair's_order": {"agree": 1, "disagree": 0}}, "HSE06-D3(BJ) against r²SCAN+rVV10": {"on_each_member's_sign": {"agree": 2, "disagree": 0}, "on_each_pair's_order": {"agree": 1, "disagree": 0}, "mean_difference": -0.265, "mean_absolute_difference_as_percent_of_the_mean_size": 5.0, "mean_absolute_difference_in_changes_between_members_as_percent_of_their_mean_size": 0.5}, "rev-vdW-DF2 against r²SCAN+rVV10": {"on_each_member's_sign": {"agree": 2, "disagree": 0}, "on_each_pair's_order": {"agree": 1, "disagree": 0}, "mean_difference": -0.735, "mean_absolute_difference_as_percent_of_the_mean_size": 14.0, "mean_absolute_difference_in_changes_between_members_as_percent_of_their_mean_size": 6.3}, "ωB97M-V against r²SCAN+rVV10": {"on_each_member's_sign": {"agree": 2, "disagree": 0}, "on_each_pair's_order": {"agree": 1, "disagree": 0}, "mean_difference": -0.215, "mean_absolute_difference_as_percent_of_the_mean_size": 4.1, "mean_absolute_difference_in_changes_between_members_as_percent_of_their_mean_size": 1.5}, "RPBE against r²SCAN+rVV10": {"on_each_member's_sign": {"agree": 2, "disagree": 0}, "on_each_pair's_order": {"agree": 1, "disagree": 0}, "mean_difference": -2.04, "mean_absolute_difference_as_percent_of_the_mean_size": 38.7, "mean_absolute_difference_in_changes_between_members_as_percent_of_their_mean_size": 1.0}}}, {"quantity": "the energy of the whole removal from this site, in eV", "methods_and_checks": ["A model of a step in thermal atomic layer etching. Materials and reagents are varied systematically, so this pair needn't be a known or workable etch. Each value is the energy of its equation's right side less the left, so a large positive one is a very unfavourable step. What isn't in square brackets is a gas. Each gas is the one written molecule, though some would condense or form dimers, as those of Al and Ga do strongly. Plane-wave PAW DFT, with no zero-point terms. Learned potentials proposed the structures, r²SCAN+rVV10 converged them, and any other method is a single point on those. RPBE has no dispersion term, so can put a state that dispersion binds, as it does a large adsorbed molecule, far too high. This sort of step hasn't been checked against measurements on surfaces. With two or more ligands on the atom, one search alone can miss a far lower form. "], "members": [{"member": "1", "note": "[surface] + CO → [vacancy] + MgF₂(CO). In r²SCAN+rVV10 the vacancy can heal by 1.0 eV.", "r²SCAN+rVV10": 5.72, "HSE06-D3(BJ)": 5.5, "rev-vdW-DF2": 5.0, "RPBE": 4.03, "ωB97M-V": 5.54}, {"member": "2", "note": "[surface] + 2 CO → [vacancy] + MgF₂(CO)₂. In r²SCAN+rVV10 the vacancy can heal by 1.0 eV.", "r²SCAN+rVV10": 5.29, "HSE06-D3(BJ)": 5.1, "rev-vdW-DF2": 4.64, "RPBE": 3.77, "ωB97M-V": 5.18}], "agreement": {"margin": 0.03, "all methods but RPBE": {"on_each_member's_sign": {"agree": 2, "disagree": 0}, "on_each_pair's_order": {"agree": 1, "disagree": 0}}, "all methods": {"on_each_member's_sign": {"agree": 2, "disagree": 0}, "on_each_pair's_order": {"agree": 1, "disagree": 0}}, "HSE06-D3(BJ) against r²SCAN+rVV10": {"on_each_member's_sign": {"agree": 2, "disagree": 0}, "on_each_pair's_order": {"agree": 1, "disagree": 0}, "mean_difference": -0.205, "mean_absolute_difference_as_percent_of_the_mean_size": 3.7, "mean_absolute_difference_in_changes_between_members_as_percent_of_their_mean_size": 7.0}, "rev-vdW-DF2 against r²SCAN+rVV10": {"on_each_member's_sign": {"agree": 2, "disagree": 0}, "on_each_pair's_order": {"agree": 1, "disagree": 0}, "mean_difference": -0.685, "mean_absolute_difference_as_percent_of_the_mean_size": 12.4, "mean_absolute_difference_in_changes_between_members_as_percent_of_their_mean_size": 16.3}, "ωB97M-V against r²SCAN+rVV10": {"on_each_member's_sign": {"agree": 2, "disagree": 0}, "on_each_pair's_order": {"agree": 1, "disagree": 0}, "mean_difference": -0.145, "mean_absolute_difference_as_percent_of_the_mean_size": 2.6, "mean_absolute_difference_in_changes_between_members_as_percent_of_their_mean_size": 16.3}, "RPBE against r²SCAN+rVV10": {"on_each_member's_sign": {"agree": 2, "disagree": 0}, "on_each_pair's_order": {"agree": 1, "disagree": 0}, "mean_difference": -1.6, "mean_absolute_difference_as_percent_of_the_mean_size": 29.2, "mean_absolute_difference_in_changes_between_members_as_percent_of_their_mean_size": 39.5}}}, {"quantity": "the energy of the whole removal from the bulk crystal, in eV", "methods_and_checks": ["A model of a step in thermal atomic layer etching. Materials and reagents are varied systematically, so this pair needn't be a known or workable etch. Each value is the energy of its equation's right side less the left, so a large positive one is a very unfavourable step. What isn't in square brackets is a gas. Each gas is the one written molecule, though some would condense or form dimers, as those of Al and Ga do strongly. Plane-wave PAW DFT, with no zero-point terms. Learned potentials proposed the structures, r²SCAN+rVV10 converged them, and any other method is a single point on those. RPBE has no dispersion term, so can put a state that dispersion binds, as it does a large adsorbed molecule, far too high. This sort of step hasn't been checked against measurements on surfaces. With two or more ligands on the atom, one search alone can miss a far lower form. "], "members": [{"member": "1", "note": "[Mg's share of the crystal] + CO → MgF₂(CO).", "r²SCAN+rVV10": 3.89, "HSE06-D3(BJ)": 3.78, "rev-vdW-DF2": 3.4, "RPBE": 2.7, "ωB97M-V": 3.77}, {"member": "2", "note": "[Mg's share of the crystal] + 2 CO → MgF₂(CO)₂.", "r²SCAN+rVV10": 3.46, "HSE06-D3(BJ)": 3.39, "rev-vdW-DF2": 3.03, "RPBE": 2.44, "ωB97M-V": 3.41}], "agreement": {"margin": 0.03, "all methods but RPBE": {"on_each_member's_sign": {"agree": 2, "disagree": 0}, "on_each_pair's_order": {"agree": 1, "disagree": 0}}, "all methods": {"on_each_member's_sign": {"agree": 2, "disagree": 0}, "on_each_pair's_order": {"agree": 1, "disagree": 0}}, "HSE06-D3(BJ) against r²SCAN+rVV10": {"on_each_member's_sign": {"agree": 2, "disagree": 0}, "on_each_pair's_order": {"agree": 1, "disagree": 0}, "mean_difference": -0.09, "mean_absolute_difference_as_percent_of_the_mean_size": 2.4, "mean_absolute_difference_in_changes_between_members_as_percent_of_their_mean_size": 9.3}, "rev-vdW-DF2 against r²SCAN+rVV10": {"on_each_member's_sign": {"agree": 2, "disagree": 0}, "on_each_pair's_order": {"agree": 1, "disagree": 0}, "mean_difference": -0.46, "mean_absolute_difference_as_percent_of_the_mean_size": 12.5, "mean_absolute_difference_in_changes_between_members_as_percent_of_their_mean_size": 14.0}, "ωB97M-V against r²SCAN+rVV10": {"on_each_member's_sign": {"agree": 2, "disagree": 0}, "on_each_pair's_order": {"agree": 1, "disagree": 0}, "mean_difference": -0.085, "mean_absolute_difference_as_percent_of_the_mean_size": 2.3, "mean_absolute_difference_in_changes_between_members_as_percent_of_their_mean_size": 16.3}, "RPBE against r²SCAN+rVV10": {"on_each_member's_sign": {"agree": 2, "disagree": 0}, "on_each_pair's_order": {"agree": 1, "disagree": 0}, "mean_difference": -1.1, "mean_absolute_difference_as_percent_of_the_mean_size": 30.1, "mean_absolute_difference_in_changes_between_members_as_percent_of_their_mean_size": 39.5}}}]}